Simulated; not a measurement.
{"series": "O replaced by 2 Cl, on bare anatase TiO₂(101)", "what_changes": "the coverage", "about": "These values are gathered from the members' own records, and the series may have further members that aren't given here. A pair of members is compared in the methods that have both. The methods disagree on it if two put it in opposite orders, each by more than any stated margin, and it's otherwise too close to tell if one is within that margin. Signs are counted likewise. A percentage is null where the mean size is within the margin. Agreement between methods doesn't show that they're right.", "quantities": [{"quantity": "the mean energy of O(surface) + 2 HCl(g) → 2 Cl(surface) + H₂O(g), in eV", "methods_and_checks": ["r²SCAN+rVV10, on the lowest structures that a search on learned potentials and DFT's relaxations found. A mean or a change counts from the starting surface. RPBE, rev-vdW-DF2 and HSE06 are single points on the r²SCAN+rVV10 structures and lattice, and of those only rev-vdW-DF2 has dispersion. The cell keeps the untreated lattice, so a modified layer can be strained. Energies have no zero-point, thermal or spin–orbit terms, and none is a barrier. These values haven't been checked against measurements."], "members": [{"member": "0.9 per nm², or 1/6 for each (1×1) cell of the unreconstructed face", "note": "The added atoms lie on the surface, and break none of its back bonds.", "r²SCAN+rVV10": -1.03, "RPBE": -0.38, "rev-vdW-DF2": -0.85, "HSE06": -0.71}, {"member": "1.7 per nm², or 1/3 for each (1×1) cell of the unreconstructed face", "note": "The added atoms lie on the surface, and break none of its back bonds.", "r²SCAN+rVV10": -1.03, "RPBE": -0.36, "rev-vdW-DF2": -0.86, "HSE06": -0.71}, {"member": "2.6 per nm², or 1/2 for each (1×1) cell of the unreconstructed face", "note": "The added atoms lie on the surface, and break none of its back bonds.", "r²SCAN+rVV10": -1.06, "RPBE": -0.34, "rev-vdW-DF2": -0.9, "HSE06": -0.7}, {"member": "3.4 per nm², or 2/3 for each (1×1) cell of the unreconstructed face", "note": "The added atoms lie on the surface, and break none of its back bonds.", "r²SCAN+rVV10": -0.93, "RPBE": -0.18, "rev-vdW-DF2": -0.78, "HSE06": -0.58}, {"member": "5.2 per nm², or 1 for each (1×1) cell of the unreconstructed face", "note": "The added atoms lie on the surface, and break none of its back bonds.", "r²SCAN+rVV10": -0.74, "RPBE": 0.13, "rev-vdW-DF2": -0.6, "HSE06": -0.35}, {"member": "7.8 per nm², or 3/2 for each (1×1) cell of the unreconstructed face", "note": "Back bonds broken in the cell, besides those of the atoms that were exchanged: 12. Added atoms that lie beneath a neighbour: 6. Atoms other than H, N, O, S and halogens that lie over 1.2 Å from the starting places that they best match: 6 Ti (up to 4.8 Å; 6 lifted by over 1.5 Å, and at most 4.0). New bonds among the surface's own atoms: 12 Ti–O.", "r²SCAN+rVV10": -0.53, "RPBE": -0.12, "rev-vdW-DF2": -0.47, "HSE06": -0.29}], "agreement": {"margin": 0.03, "all methods": {"on_each_member's_sign": {"agree": 5, "disagree": 1}, "on_each_pair's_order": {"agree": 11, "disagree": 2, "too_close_to_tell": 2}}, "RPBE against r²SCAN+rVV10": {"on_each_member's_sign": {"agree": 5, "disagree": 1}, "on_each_pair's_order": {"agree": 11, "disagree": 1, "too_close_to_tell": 3}, "mean_difference": 0.678, "mean_absolute_difference_as_percent_of_the_mean_size": 76.5, "mean_absolute_difference_in_changes_between_members_as_percent_of_their_mean_size": 73.2}, "rev-vdW-DF2 against r²SCAN+rVV10": {"on_each_member's_sign": {"agree": 6, "disagree": 0}, "on_each_pair's_order": {"agree": 12, "disagree": 0, "too_close_to_tell": 3}, "mean_difference": 0.143, "mean_absolute_difference_as_percent_of_the_mean_size": 16.2, "mean_absolute_difference_in_changes_between_members_as_percent_of_their_mean_size": 19.3}, "HSE06 against r²SCAN+rVV10": {"on_each_member's_sign": {"agree": 6, "disagree": 0}, "on_each_pair's_order": {"agree": 12, "disagree": 0, "too_close_to_tell": 3}, "mean_difference": 0.33, "mean_absolute_difference_as_percent_of_the_mean_size": 37.2, "mean_absolute_difference_in_changes_between_members_as_percent_of_their_mean_size": 24.9}}}, {"quantity": "the rise of the vacuum level over the slab's inside, in eV", "methods_and_checks": [{"for": ["0.9 per nm², or 1/6 for each (1×1) cell of the unreconstructed face", "1.7 per nm², or 1/3 for each (1×1) cell of the unreconstructed face", "2.6 per nm², or 1/2 for each (1×1) cell of the unreconstructed face", "3.4 per nm², or 2/3 for each (1×1) cell of the unreconstructed face", "5.2 per nm², or 1 for each (1×1) cell of the unreconstructed face"], "about": "r²SCAN+rVV10, on the lowest structures that a search on learned potentials and DFT's relaxations found. A mean or a change counts from the starting surface. RPBE, rev-vdW-DF2 and HSE06 are single points on the r²SCAN+rVV10 structures and lattice, and of those only rev-vdW-DF2 has dispersion. The cell keeps the untreated lattice, so a modified layer can be strained. Energies have no zero-point, thermal or spin–orbit terms, and none is a barrier. These values haven't been checked against measurements."}, {"for": ["7.8 per nm², or 3/2 for each (1×1) cell of the unreconstructed face"], "about": "r²SCAN+rVV10, on the lowest structures that a search on learned potentials and DFT's relaxations found. A mean or a change counts from the starting surface. RPBE, rev-vdW-DF2 and HSE06 are single points on the r²SCAN+rVV10 structures and lattice, and of those only rev-vdW-DF2 has dispersion. The cell keeps the untreated lattice, so a modified layer can be strained. Energies have no zero-point, thermal or spin–orbit terms, and none is a barrier. These values haven't been checked against measurements. A rebuilt layer's shift of levels depends on the structure that its search ended in, which all the methods share. In 76 such layers a second search moved it by a mean 22% (0.24 eV) in r²SCAN+rVV10, and by up to 2 eV, with a change of sign. It moved 78 plain overlayers' shifts by a mean 4%, and seven of those by 0.05 to 0.5 eV."}], "members": [{"member": "0.9 per nm², or 1/6 for each (1×1) cell of the unreconstructed face", "r²SCAN+rVV10": 0.46, "RPBE": 0.46, "rev-vdW-DF2": 0.41, "HSE06": 0.49}, {"member": "1.7 per nm², or 1/3 for each (1×1) cell of the unreconstructed face", "r²SCAN+rVV10": 0.83, "RPBE": 0.83, "rev-vdW-DF2": 0.73, "HSE06": 0.88}, {"member": "2.6 per nm², or 1/2 for each (1×1) cell of the unreconstructed face", "r²SCAN+rVV10": 0.97, "RPBE": 0.95, "rev-vdW-DF2": 0.83, "HSE06": 1.05}, {"member": "3.4 per nm², or 2/3 for each (1×1) cell of the unreconstructed face", "r²SCAN+rVV10": 1.25, "RPBE": 1.23, "rev-vdW-DF2": 1.09, "HSE06": 1.33}, {"member": "5.2 per nm², or 1 for each (1×1) cell of the unreconstructed face", "r²SCAN+rVV10": 1.47, "RPBE": 1.43, "rev-vdW-DF2": 1.28, "HSE06": 1.58}, {"member": "7.8 per nm², or 3/2 for each (1×1) cell of the unreconstructed face", "r²SCAN+rVV10": 1.42, "RPBE": 1.42, "rev-vdW-DF2": 1.24, "HSE06": 1.51}], "agreement": {"margin": 0.03, "all methods": {"on_each_member's_sign": {"agree": 6, "disagree": 0}, "on_each_pair's_order": {"agree": 14, "disagree": 0, "too_close_to_tell": 1}}, "RPBE against r²SCAN+rVV10": {"on_each_member's_sign": {"agree": 6, "disagree": 0}, "on_each_pair's_order": {"agree": 14, "disagree": 0, "too_close_to_tell": 1}, "mean_difference": -0.0133, "mean_absolute_difference_as_percent_of_the_mean_size": 1.3, "mean_absolute_difference_in_changes_between_members_as_percent_of_their_mean_size": 3.9}, "rev-vdW-DF2 against r²SCAN+rVV10": {"on_each_member's_sign": {"agree": 6, "disagree": 0}, "on_each_pair's_order": {"agree": 15, "disagree": 0}, "mean_difference": -0.137, "mean_absolute_difference_as_percent_of_the_mean_size": 12.8, "mean_absolute_difference_in_changes_between_members_as_percent_of_their_mean_size": 13.5}, "HSE06 against r²SCAN+rVV10": {"on_each_member's_sign": {"agree": 6, "disagree": 0}, "on_each_pair's_order": {"agree": 15, "disagree": 0}, "mean_difference": 0.0733, "mean_absolute_difference_as_percent_of_the_mean_size": 6.9, "mean_absolute_difference_in_changes_between_members_as_percent_of_their_mean_size": 7.3}}}, {"quantity": "the energy to take off TiCl₄(g), in eV", "methods_and_checks": ["r²SCAN+rVV10. Each value is one local removal from the lowest structure that a search found, with ligands from within 5 Å. What stays behind was only relaxed, so a value is an upper bound, and can jump by several eV between members with the atom that was within reach and how well its hole heals. All the methods share those structures, so their agreement doesn't make such a jump a trend in etching. None has been checked against a measurement. RPBE, rev-vdW-DF2 and HSE06 are single points on the r²SCAN+rVV10 structures and lattice, and of those only rev-vdW-DF2 has dispersion. The cell keeps the untreated lattice, so a modified layer can be strained. Energies have no zero-point, thermal or spin–orbit terms, and none is a barrier."], "members": [{"member": "2.6 per nm², or 1/2 for each (1×1) cell of the unreconstructed face", "note": "Bonds cut: 5 Ti–O and 5 Ti–Cl. It had 1 of its 4 ligands, and took 3 from other atoms.", "r²SCAN+rVV10": 6.22, "RPBE": 2.61, "rev-vdW-DF2": 5.36, "HSE06": 4.74}, {"member": "3.4 per nm², or 2/3 for each (1×1) cell of the unreconstructed face", "note": "Bonds cut: 4 Ti–O and 4 Ti–Cl. It had 1 of its 4 ligands, and took 3 from other atoms.", "r²SCAN+rVV10": 3.03, "RPBE": 0.03, "rev-vdW-DF2": 2.47, "HSE06": 1.64}, {"member": "5.2 per nm², or 1 for each (1×1) cell of the unreconstructed face", "note": "Bonds cut: 5 Ti–O and 5 Ti–Cl. It had 1 of its 4 ligands, but by the net change it left 1 of those behind, and took 4 from other atoms.", "r²SCAN+rVV10": 2.0, "RPBE": -1.62, "rev-vdW-DF2": 1.5, "HSE06": 0.44}, {"member": "7.8 per nm², or 3/2 for each (1×1) cell of the unreconstructed face", "note": "Bonds cut: 4 Ti–O and 3 Ti–Cl. It had 2 of its 4 ligands, and took 2 from other atoms.", "r²SCAN+rVV10": 2.68, "RPBE": 0.08, "rev-vdW-DF2": 2.36, "HSE06": 1.24}], "agreement": {"margin": 0.03, "all methods": {"on_each_member's_sign": {"agree": 2, "disagree": 1, "too_close_to_tell": 1}, "on_each_pair's_order": {"agree": 5, "disagree": 1}}, "RPBE against r²SCAN+rVV10": {"on_each_member's_sign": {"agree": 2, "disagree": 1, "too_close_to_tell": 1}, "on_each_pair's_order": {"agree": 5, "disagree": 1}, "mean_difference": -3.21, "mean_absolute_difference_as_percent_of_the_mean_size": 92.1, "mean_absolute_difference_in_changes_between_members_as_percent_of_their_mean_size": 28.2}, "rev-vdW-DF2 against r²SCAN+rVV10": {"on_each_member's_sign": {"agree": 4, "disagree": 0}, "on_each_pair's_order": {"agree": 6, "disagree": 0}, "mean_difference": -0.56, "mean_absolute_difference_as_percent_of_the_mean_size": 16.1, "mean_absolute_difference_in_changes_between_members_as_percent_of_their_mean_size": 12.9}, "HSE06 against r²SCAN+rVV10": {"on_each_member's_sign": {"agree": 4, "disagree": 0}, "on_each_pair's_order": {"agree": 6, "disagree": 0}, "mean_difference": -1.47, "mean_absolute_difference_as_percent_of_the_mean_size": 42.1, "mean_absolute_difference_in_changes_between_members_as_percent_of_their_mean_size": 4.2}}}]}